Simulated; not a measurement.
{"formula": "KGeBr3", "space_group": "Pna2_1", "property": "orbital make-up of the electronic states", "method": {"name": "r²SCAN+rVV10, with Löwdin's projections of the states", "program": "our DFT code", "known_error": "In our tests on 61 crystals, our DFT code and VASP agreed within 0.05 eV on a centre and 1 point on a share nine times in ten, but another choice of orbitals often changes a share by 10 to 60% of itself, and typically moves a centre by 0.1 eV, or by 0.3 for an early metal's d and 0.7 for a metal's p."}, "notes": ["Our DFT code projects the states on free atoms' orbitals, made orthogonal by Löwdin's method, and our own script averages over energy, so counts and shares are approximate.", "A shell's centre is the mean energy of the middle 80% of its filled states, over all its element's atoms, and its marks are the means around their 10% and 90% points. Its count includes its share of the bonds, so a formally empty shell has one too.", "Energies are from the valence-band top, and states are counted down to −17 eV. A shell may have gaps between its marks, so its centre is a mean and needn't be a level. Weight in a distant band can pull a mark far out, and the centre too.", "The shares of the highest filled and the lowest empty state are means over any states that are degenerate with them. Those within 0.3 eV can differ, since a flatter band nearby can outweigh that state.", "The rest of the states lies in shells that aren't named, such as most elements' outer s, or in no orbital, as between the atoms. Most metals' empty p shells aren't projected on, so their neighbours' counts and shares take in part of that weight.", "These states are calculated without spin–orbit coupling, which would split Br 4p.", "The remaining notes are on the crystal's structure and ground state.", "The gap of a halide in r²SCAN+rVV10 is typically 25 to 35% too narrow, by our tests."], "structure": {"cell": {"a": 8.149, "b": 7.258, "c": 10.865}, "sites": [["K", "4a", 0.1041, 0.0454, 0], ["Ge", "4a", 0.0288, 0.5225, 0.2291], ["Br", "4a", 0.0152, 0.3838, 0.506], ["Br", "4a", 0.1731, 0.8166, 0.2961], ["Br", "4a", 0.2038, 0.8434, 0.6926]], "relaxed_in": "r²SCAN+rVV10", "starting_structure": "a guess, made by putting other elements into another crystal's structure, and relaxing or resizing it with learned potentials"}, "values": {"filled_shells": {"K 3p": {"electrons_per_atom": 6.0, "centre_eV": -13.41, "lower_mark_eV": -13.5, "upper_mark_eV": -13.4}, "Ge 4s": {"electrons_per_atom": 1.9, "centre_eV": -6.62, "lower_mark_eV": -10.4, "upper_mark_eV": -1.0}, "Ge 4p": {"electrons_per_atom": 1.7, "centre_eV": null, "lower_mark_eV": null, "upper_mark_eV": -1.7}, "Br 4p": {"electrons_per_atom": 5.4, "centre_eV": -2.74, "lower_mark_eV": -4.5, "upper_mark_eV": -1.7}}, "shares_within_0.3_eV_of_the_valence_band_top_percent": {"Br 4p": 57, "Ge 4s": 29, "Ge 4p": 12, "the rest": 2}, "shares_within_0.3_eV_of_the_conduction_band_bottom_percent": {"Ge 4p": 70, "Br 4p": 15, "Ge 4s": 1, "the rest": 13}, "shares_of_the_highest_filled_state_percent": {"Br 4p": 59, "Ge 4s": 31, "Ge 4p": 10, "the rest": 1}, "shares_of_the_lowest_empty_state_percent": {"Ge 4p": 76, "Br 4p": 13, "the rest": 10}}, "ground_state": {"method": "r²SCAN+rVV10", "program": "our DFT code", "energy_above_hull_meV_per_atom": 0, "magnetic_order": "none"}, "notes_on_the_results": {"notes": ["Part of Ge 4p lies far down, among the s bands, which pull its lower mark down to −14.6 eV, and can pull its centre too, which comes out at −4.76 eV, so neither is given as a value.", "The highest energy at which K 3p holds most of the states is −13.33 eV, and the next band begins 4.65 eV above that."]}, "run_times": {"this_property": ["Our DFT code, r²SCAN+rVV10 single point with density of states (20 atoms, 36 k-points, 280-point k-mesh for the density of states): 2.2 min on 16 vCPUs (Intel Xeon)."]}}